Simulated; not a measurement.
{"material": "Ia-3d Y₃Al₅O₁₂(110) on Fm-3m Cs₂GeF₆(110)", "family": "junctions of semiconductors and insulators", "design": {"substrate": "Cs2GeF6", "film": "Y3Al5O12", "fit": 1}, "method": "One abrupt interface between two stoichiometric slabs in vacuum, at 0 K, with the film strained to the substrate. Indices are on the axes of each space group's standard setting. Each crystal was relaxed beforehand in r²SCAN+rVV10 in VASP. The learned potential PET-MAD ranked its faces and endings, and with D3 chose the arrangement, and but for magnetic metals and some other magnets set the film's thinning and inner displacements and each slab's far face, which DFT holds as they are. r²SCAN+rVV10 in our DFT code (PAW, 480 eV, dipole correction) relaxed up to 6 Å on each side of the interface, and the same atoms of each slab alone, for up to three pairs of endings. The values are those of the pair with the highest work of separation less the cost of its two cuts, which is the potential's less what the bare slabs gain in DFT. That pair's bare film is then compared, by its shape, with a table, made once beforehand, of the substrates that this library's calculations relaxed for the same cut of its face. Here the most like of them lies clearly above the lowest in a cell that tiles this one, of those with no more paired anions. So the film is also started from that lowest slab, strained to fit, and relaxed and run in the same way as the search's. It ends 0.17 J/m² lower, so the work of separation, the film's bare levels and the dipole are that film's. The field that carries the film's band edges to the interface in the joined cell is still fitted with the search's own film. Band edges are those of the unstrained bulk crystals in HSE06, plus any spin–orbit shift, lined up by the atoms' potentials in each slab's middle, and followed to the interface along any field there. The spin–orbit shifts of Cs₂GeF₆ and Y₃Al₅O₁₂ are from r²SCAN in VASP.", "check_against_measurements": {"summary": "The valence offsets were compared with published measurements on 103 pairs, whatever face was measured, and the conduction offsets on 40, many of them derived from measured gaps. They were 0.91 and 0.93 eV off (root mean square). Half of the valence offsets were within 0.38 eV, but 19 missed by over 1 eV, and the worst by 3.9 eV. Sorted afterwards, those with a face that is said to be made neutral by a partly filled plane, or with a warning of a field, did no better than predicting no change, and those with a gap of over 6 eV were about 1.2 eV off. The work and the dipole are unchecked. About a fifth of the library was added after this comparison: most of its magnets, ordered alloys and semimetals, every crystal of over 24 atoms, and those with Pr, Nd or a noble gas.", "properties": {"valence offset": {"bar": "missed, with a mean error in a change of 0.92 eV, against a bar of 0.35 and 1.76 for predicting no change", "least_change_taken_as_resolved": "0.95 eV"}, "conduction offset": {"bar": "missed, with a mean error in a change of 0.70 eV, against a bar of 0.35 and 1.42 for predicting no change", "least_change_taken_as_resolved": "0.95 eV"}}}, "known_limit": "Our DFT code often warns that a k-mesh, which is shifted off Γ, lacks the crystal's symmetry. For 107 bulk crystals with that warning, the HSE06 gaps were within 0.1 eV of VASP's. Its effect on the slabs is untested.", "warnings": ["Only those faces of Y₃Al₅O₁₂ that have small cells were tried, so it may have one of lower energy.", "Nothing tests how far the two crystals would react in time, or whether this interface could be grown. Other faces, endings or oxygen contents can give very different values."], "caution": "Some of these results are doubtful; see the notes after them.", "substrate": {"formula": "Cs2GeF6", "space_group": "Fm-3m", "lattice_lengths_A": [8.836, 8.836, 8.836], "face": "(110)", "cells_in_the_ending": 1, "outer_planes_before_relaxing": "F₂, Cs₂GeF₂ at 1.3 Å, F₂ at 2.6 Å", "on_the_relaxed_bare_face": "each element's outermost atom lies at a depth of 0.0 Å for F, 1.2 Å for Ge and 1.2 Å for Cs", "hse06_gap_eV": 8.79, "r2scan_rvv10_gap_without_spin_orbit_coupling_eV": 7.32, "spin_orbit_coupling_included": true, "bare_ionisation_energy_eV": 10.16, "bare_electron_affinity_eV": 1.37}, "film": {"formula": "Y3Al5O12", "space_group": "Ia-3d", "lattice_lengths_A": [11.98, 11.98, 11.98], "face": "(110)", "cells_in_the_ending": 1, "outer_planes_before_relaxing": "O, YAl at 0.4 Å, O₃ at 1.0 Å, Y₂Al₂O₄ at 1.6 Å (the cut goes through a plane of O₄, and leaves it partly filled, with O)", "on_the_relaxed_bare_face": "each element's outermost atom lies at a depth of 0.0 Å for O, 0.6 Å for Y and 0.6 Å for Al", "note": "The lattice lengths are the unstrained crystal's, and the bare levels the strained film's.", "hse06_gap_eV": 6.25, "r2scan_rvv10_gap_without_spin_orbit_coupling_eV": 5.06, "spin_orbit_coupling_included": true, "bare_ionisation_energy_eV": 7.63, "bare_electron_affinity_eV": 1.38}, "fit": "1 cell of Y₃Al₅O₁₂(110) on 2 of Cs₂GeF₆(110), with [1-11] along [1-1-2], in 110.4 Å² and 308 atoms; the film is strained by +4.3% and +4.3% in the plane and −2.5% along its normal", "values": {"valence_offset_eV": 3.31, "conduction_offset_eV": 0.77, "work_of_separation_J_per_m2": 0.43, "shortest_distance_across_A": 1.85, "interface_dipole_eV": null, "alignment": "staggered (type II), with the lower conduction edge in Cs₂GeF₆ and the higher valence edge in Y₃Al₅O₁₂"}, "standard_errors": {}, "definitions": {"valence_offset_eV": "The film's valence edge less the substrate's.", "conduction_offset_eV": "The film's conduction edge less the substrate's.", "work_of_separation_J_per_m2": "The energy to part the interface into two relaxed slabs, with the film still strained.", "shortest_distance_across_A": "The shortest distance between an atom of the substrate and one of the film.", "interface_dipole_eV": "How far joining raises the film's levels against the substrate's, from where a common vacuum level puts them."}, "search": ["the learned potential PET-MAD, with D3's dispersion, relaxed 32 placings, and has a work of separation of 0.68 J/m² for this one, against its own bare slabs", "Cs₂GeF₆ ends, before relaxing and in one cell of its face, in F₂, Cs₂GeF₂ at 1.3 Å, F₂ at 2.6 Å", "Y₃Al₅O₁₂ ends, before relaxing and in one cell of its face, in O, YAl at 0.4 Å, O₃ at 1.0 Å, Y₂Al₂O₄ at 1.6 Å (the cut goes through a plane of O₄, and leaves it partly filled, with O)"], "other_endings": [], "bonding": "shortest distance across 1.85 Å (Al–F, the film's atom first); contacts within 1.17 times their covalent radii and 0.7 Å of both atoms' shortest: Al–F 0.9 per nm² at 1.85 Å, Y–F 2.7 per nm² at 2.30–2.86 Å, O–Cs 5.4 per nm² at 2.72–3.39 Å, Al–Cs 1.8 per nm² at 3.60–3.84 Å", "structure": {"cell_A": [[6.248, 8.836, 0.0], [-6.248, 8.836, 0.0], [0.0, 0.0, 53.76]], "symbols": "F F Cs Cs Ge F F F F F F Cs Cs Ge F F F F F F Cs Cs Ge F F F F F F Cs Cs Ge F F F F F F Cs Cs Ge F F F F F F Cs Cs Ge F F F F F F Cs Cs Ge F F F F F F Cs Cs Ge F F F F F F Cs Cs Ge F F F F F F Cs Cs Ge F F F F F F Cs Cs Ge F F F F F F Cs Cs Ge F F F F O Y Al O O O Y Y Al Al O O O O O O O O Al Al Al Al O O O O O O O O Y Y Al Al O O O O Y Y Al Al O O O O Y Y Al Al O O O O O O O O Al Al Al Al O O O O O O O O Y Y Al Al O O O O Y Y Al Al O O O O Y Y Al Al O O O O O O O O Al Al Al Al O O O O O O O O Y Y Al Al O O O O Y Y Al Al O O O O Y Y Al Al O O O O O O O O Al Al Al Al O O O O O O O O Y Y Al Al O O O O Y Y Al Al O O O O Y Y Al Al O O O O O O O O Al Al Al Al O O O O O O O O Y Y Al Al O O O Y Al O", "substrate_atoms": 108, "positions_from_the_learned_potential_A": [[1.8, 4.42, 6.88], [-1.8, 13.26, 6.88], [0.0, 6.55, 8.12], [0.0, 2.29, 8.11], [3.12, 4.42, 8.09], [-3.12, 11.45, 8.13], [3.12, 6.23, 8.14], [-1.85, 13.26, 9.4], [1.85, 4.42, 9.4], [-1.27, 8.84, 9.94], [-4.98, 8.84, 9.94], [-3.12, 11.06, 11.23], [3.13, 6.62, 11.23], [0.0, 0.0, 11.23], [-0.0, 7.03, 11.22], [-0.0, 1.81, 11.22], [-4.97, 8.84, 12.51], [-1.28, 8.84, 12.51], [1.84, 4.42, 13.07], [-1.84, 13.25, 13.07], [-0.0, 6.63, 14.35], [0.0, 2.21, 14.35], [3.12, 4.42, 14.35], [-3.12, 11.44, 14.35], [3.12, 6.23, 14.35], [-1.84, 13.25, 15.63], [1.84, 4.42, 15.63], [-1.28, 8.84, 16.19], [-4.97, 8.84, 16.19], [-3.12, 11.05, 17.48], [3.12, 6.63, 17.48], [0.0, 0.0, 17.48], [0.0, 7.02, 17.48], [-0.0, 1.81, 17.48], [-4.97, 8.84, 18.76], [-1.28, 8.84, 18.76], [1.84, 4.42, 19.32], [-1.84, 13.25, 19.32], [0.04, 6.65, 20.51], [0.08, 2.06, 20.66], [-3.14, 13.21, 20.61], [-3.15, 11.41, 20.55], [3.09, 6.18, 20.68], [-1.89, 13.19, 21.9], [1.8, 4.34, 21.87], [-1.24, 9.58, 22.94], [-5.18, 8.23, 22.63], [-3.49, 10.63, 24.83], [2.89, 6.22, 23.93], [-0.1, 17.02, 23.98], [-0.01, 7.42, 23.56], [0.04, 1.12, 24.15], [-5.03, 7.87, 25.13], [-0.63, 9.23, 25.37], [1.8, 13.26, 6.88], [-1.8, 4.42, 6.88], [0.0, 15.38, 8.12], [0.0, 11.13, 8.11], [-3.13, 4.42, 8.09], [3.12, 11.45, 8.13], [-3.13, 6.23, 8.14], [-1.85, 4.42, 9.4], [1.85, 13.25, 9.4], [4.98, 8.84, 9.94], [1.27, 8.84, 9.94], [3.12, 11.06, 11.23], [-3.12, 6.62, 11.23], [0.0, 8.84, 11.23], [-0.0, 15.87, 11.22], [-0.0, 10.64, 11.22], [1.28, 8.84, 12.51], [4.97, 8.84, 12.51], [1.84, 13.25, 13.07], [-1.84, 4.42, 13.07], [-0.0, 15.46, 14.35], [0.0, 11.05, 14.35], [-3.12, 4.42, 14.35], [3.12, 11.44, 14.35], [-3.12, 6.23, 14.35], [-1.84, 4.42, 15.63], [1.84, 13.25, 15.63], [4.97, 8.84, 16.19], [1.28, 8.84, 16.19], [3.12, 11.05, 17.48], [-3.12, 6.63, 17.48], [0.0, 8.84, 17.48], [-0.0, 15.86, 17.48], [-0.0, 10.65, 17.48], [1.28, 8.84, 18.76], [4.97, 8.84, 18.76], [1.84, 13.25, 19.32], [-1.84, 4.42, 19.32], [-0.05, 15.36, 20.53], [-0.05, 11.15, 20.46], [-3.1, 4.41, 20.59], [3.17, 11.44, 20.61], [-3.1, 6.21, 20.64], [-1.77, 4.41, 21.85], [1.92, 13.23, 21.91], [4.72, 8.43, 22.92], [1.21, 9.32, 22.25], [3.57, 11.05, 23.69], [-2.78, 6.47, 23.76], [0.29, 9.19, 23.76], [-0.4, 15.27, 23.88], [0.53, 11.03, 24.2], [1.78, 8.85, 24.61], [4.96, 8.3, 25.54], [5.92, 8.44, 46.88], [-2.42, 7.14, 46.6], [0.31, 15.98, 45.98], [0.27, 14.23, 46.39], [-4.4, 10.41, 46.19], [0.18, 3.79, 46.26], [-0.4, 1.59, 46.18], [2.38, 3.63, 45.76], [-0.84, 10.55, 45.51], [1.64, 13.13, 45.86], [2.19, 11.47, 46.07], [-1.4, 12.13, 45.7], [-0.65, 6.52, 45.66], [-4.25, 7.67, 45.52], [-1.77, 9.1, 45.68], [-3.14, 5.3, 45.8], [3.59, 5.48, 45.04], [4.01, 9.44, 45.0], [2.39, 10.22, 44.86], [-0.45, 4.85, 44.94], [-4.07, 9.41, 44.72], [-0.93, 13.75, 44.83], [0.91, 13.32, 44.23], [0.55, 10.07, 44.59], [0.36, 0.85, 44.13], [1.17, 4.79, 44.08], [-1.2, 3.45, 43.98], [-3.55, 11.13, 43.91], [1.7, 7.69, 43.84], [-0.51, 15.76, 44.3], [-0.49, 8.07, 43.94], [-3.67, 6.11, 43.67], [5.17, 8.61, 43.94], [2.41, 6.06, 43.85], [-3.33, 8.43, 43.32], [-1.46, 6.11, 43.27], [-1.29, 13.07, 43.08], [2.64, 10.63, 43.11], [0.72, 2.85, 42.74], [0.7, 11.78, 42.58], [-2.38, 11.7, 42.68], [3.89, 11.84, 42.71], [-1.19, 10.45, 42.3], [2.75, 13.12, 42.28], [2.99, 6.14, 42.14], [4.74, 8.46, 42.23], [-0.89, 15.04, 41.79], [2.28, 8.36, 41.75], [-0.81, 6.22, 41.65], [-3.97, 8.39, 41.69], [-4.6, 6.69, 41.67], [-0.2, 7.91, 41.65], [-1.19, 2.42, 41.5], [-3.6, 12.2, 41.5], [0.42, 4.96, 41.33], [-5.21, 9.65, 41.33], [1.03, 10.19, 40.85], [0.43, 13.26, 40.85], [2.29, 13.93, 40.67], [5.41, 9.52, 40.67], [-0.83, 9.52, 40.67], [2.29, 5.1, 40.67], [-2.69, 8.84, 40.49], [-2.09, 5.77, 40.49], [-2.08, 14.07, 40.02], [3.54, 9.38, 40.01], [-0.48, 16.61, 39.84], [1.94, 6.84, 39.84], [2.87, 12.33, 39.71], [-1.42, 11.12, 39.71], [-0.82, 3.98, 39.64], [-3.97, 10.63, 39.65], [-0.84, 12.83, 39.66], [2.3, 10.63, 39.67], [1.66, 4.04, 39.2], [-0.2, 1.74, 39.19], [-0.44, 8.62, 39.01], [1.9, 14.83, 39.01], [3.85, 7.31, 38.6], [-2.4, 7.31, 38.61], [0.72, 7.31, 38.61], [0.74, 16.14, 38.61], [-0.44, 6.0, 38.2], [-4.35, 8.62, 38.2], [1.67, 10.58, 38.02], [-0.22, 12.87, 38.01], [-0.83, 10.63, 37.57], [2.28, 12.82, 37.57], [-0.84, 1.79, 37.55], [2.3, 3.99, 37.55], [-3.37, 11.12, 37.5], [-1.42, 3.5, 37.5], [-0.47, 15.67, 37.37], [1.92, 7.78, 37.37], [4.16, 9.37, 37.2], [3.54, 5.25, 37.2], [-2.69, 5.78, 36.72], [-2.09, 8.83, 36.72], [-3.96, 9.52, 36.54], [-0.83, 13.93, 36.54], [2.29, 9.52, 36.54], [-0.83, 5.1, 36.54], [1.03, 4.42, 36.36], [0.43, 1.36, 36.36], [0.42, 9.66, 35.88], [1.04, 13.79, 35.88], [-1.2, 12.2, 35.71], [2.66, 11.26, 35.72], [-4.55, 7.92, 35.58], [-0.24, 6.7, 35.58], [5.41, 8.4, 35.51], [2.3, 6.21, 35.51], [-0.82, 8.41, 35.53], [-3.97, 6.21, 35.53], [2.91, 8.46, 35.07], [-1.45, 15.0, 35.07], [-1.22, 4.2, 34.88], [-3.56, 10.42, 34.88], [0.73, 11.73, 34.48], [0.73, 2.89, 34.48], [3.86, 11.72, 34.47], [-2.4, 11.73, 34.47], [5.02, 10.41, 34.07], [2.68, 4.2, 34.07], [-3.33, 6.16, 33.89], [-1.46, 8.46, 33.89], [-0.85, 6.21, 33.44], [-3.95, 8.4, 33.44], [-0.82, 15.04, 33.42], [2.28, 8.41, 33.42], [1.71, 6.7, 33.37], [-0.25, 16.75, 33.37], [-1.19, 11.26, 33.24], [2.64, 12.2, 33.24], [0.42, 13.8, 33.07], [1.04, 9.65, 33.07], [-5.22, 10.19, 32.59], [0.43, 4.43, 32.59], [2.29, 5.1, 32.41], [-0.83, 9.52, 32.41], [5.41, 9.52, 32.41], [2.29, 13.94, 32.41], [3.55, 8.84, 32.23], [-2.09, 14.61, 32.23], [-2.08, 5.2, 31.76], [-2.7, 9.41, 31.82], [-0.47, 7.79, 31.62], [-4.3, 6.84, 31.63], [-3.35, 12.34, 31.41], [-1.43, 2.25, 31.4], [-0.88, 12.77, 31.42], [2.29, 10.64, 31.31], [-0.82, 3.96, 31.35], [-3.93, 10.64, 31.42], [1.58, 12.83, 31.01], [-0.2, 10.57, 30.91], [5.81, 8.62, 30.78], [1.97, 6.13, 30.8], [-2.38, 7.23, 30.32], [3.88, 7.34, 30.44], [0.76, 16.19, 30.4], [0.75, 7.35, 30.4], [-0.41, 14.86, 30.09], [1.92, 8.68, 29.89], [-4.59, 10.48, 29.8], [-0.15, 4.0, 29.73], [-0.55, 1.74, 29.22], [2.46, 3.63, 29.0], [-0.89, 10.56, 29.26], [2.08, 12.96, 29.36], [2.88, 11.38, 29.03], [-1.41, 12.34, 29.21], [-0.36, 6.73, 29.17], [-4.3, 7.76, 29.16], [-1.96, 9.16, 29.09], [-3.01, 5.37, 29.05], [3.66, 5.77, 28.43], [4.14, 8.76, 28.34], [2.28, 9.31, 28.12], [-0.59, 4.96, 28.14], [-3.89, 9.38, 28.18], [-0.76, 14.09, 28.5], [0.78, 13.16, 28.16], [0.34, 10.15, 28.02], [-5.75, 9.36, 27.66], [1.18, 4.95, 27.59], [-1.08, 3.25, 27.52], [-3.36, 11.0, 27.59], [1.63, 7.84, 27.28], [-0.21, 15.38, 27.36], [-0.91, 8.06, 27.35], [-3.89, 6.29, 27.25], [5.51, 8.21, 27.29], [2.17, 6.31, 27.73], [-3.09, 8.27, 26.9], [-1.48, 6.02, 26.94], [2.63, 10.41, 26.69], [0.83, 11.61, 26.46], [3.52, 11.84, 27.25], [2.56, 12.96, 26.25]], "relaxed_positions_A": [[1.8, 4.42, 6.88], [-1.8, 13.26, 6.88], [0.0, 6.55, 8.12], [0.0, 2.29, 8.11], [3.12, 4.42, 8.09], [-3.12, 11.45, 8.13], [3.12, 6.23, 8.14], [-1.85, 13.26, 9.4], [1.85, 4.42, 9.4], [-1.27, 8.84, 9.94], [-4.98, 8.84, 9.94], [-3.12, 11.06, 11.23], [3.13, 6.62, 11.23], [0.0, 0.0, 11.23], [-0.0, 7.03, 11.22], [-0.0, 1.81, 11.22], [-4.97, 8.84, 12.51], [-1.28, 8.84, 12.51], [1.84, 4.42, 13.07], [-1.84, 13.25, 13.07], [0.0, 6.63, 14.35], [0.0, 2.21, 14.35], [3.12, 4.42, 14.35], [-3.12, 11.44, 14.35], [3.12, 6.23, 14.35], [-1.84, 13.25, 15.63], [1.84, 4.42, 15.63], [-1.28, 8.84, 16.19], [-4.97, 8.84, 16.19], [-3.12, 11.05, 17.48], [3.12, 6.63, 17.48], [0.0, 0.0, 17.48], [0.0, 7.02, 17.48], [0.0, 1.81, 17.48], [-4.97, 8.84, 18.76], [-1.28, 8.84, 18.76], [1.84, 4.42, 19.32], [-1.84, 13.25, 19.32], [0.04, 6.64, 20.54], [0.08, 2.02, 20.75], [-3.15, 13.21, 20.61], [-3.15, 11.41, 20.53], [3.09, 6.18, 20.66], [-1.9, 13.19, 21.9], [1.79, 4.34, 21.86], [-1.22, 9.59, 22.88], [-5.19, 8.17, 22.6], [-3.52, 10.55, 24.89], [2.85, 6.2, 24.01], [-0.11, 16.98, 23.96], [0.02, 7.42, 23.43], [0.04, 1.09, 24.08], [-5.03, 7.83, 25.1], [-0.69, 9.09, 25.28], [1.8, 13.26, 6.88], [-1.8, 4.42, 6.88], [0.0, 15.38, 8.12], [0.0, 11.13, 8.11], [-3.13, 4.42, 8.09], [3.12, 11.45, 8.13], [-3.13, 6.23, 8.14], [-1.85, 4.42, 9.4], [1.85, 13.25, 9.4], [4.98, 8.84, 9.94], [1.27, 8.84, 9.94], [3.12, 11.06, 11.23], [-3.12, 6.62, 11.23], [0.0, 8.84, 11.23], [-0.0, 15.87, 11.22], [-0.0, 10.64, 11.22], [1.28, 8.84, 12.51], [4.97, 8.84, 12.51], [1.84, 13.25, 13.07], [-1.84, 4.42, 13.07], [0.0, 15.46, 14.35], [0.0, 11.05, 14.35], [-3.12, 4.42, 14.35], [3.12, 11.44, 14.35], [-3.12, 6.23, 14.35], [-1.84, 4.42, 15.63], [1.84, 13.25, 15.63], [4.97, 8.84, 16.19], [1.28, 8.84, 16.19], [3.12, 11.05, 17.48], [-3.12, 6.63, 17.48], [0.0, 8.84, 17.48], [0.0, 15.86, 17.48], [0.0, 10.65, 17.48], [1.28, 8.84, 18.76], [4.97, 8.84, 18.76], [1.84, 13.25, 19.32], [-1.84, 4.42, 19.32], [-0.06, 15.33, 20.56], [-0.06, 11.17, 20.49], [-3.1, 4.4, 20.6], [3.16, 11.44, 20.58], [-3.09, 6.2, 20.63], [-1.76, 4.39, 21.84], [1.92, 13.22, 21.91], [4.72, 8.39, 22.89], [1.25, 9.39, 22.25], [3.56, 11.02, 23.75], [-2.69, 6.38, 23.9], [0.28, 9.18, 23.73], [-0.42, 15.24, 23.86], [0.48, 11.0, 24.25], [1.76, 8.82, 24.61], [4.98, 8.3, 25.51], [5.94, 8.46, 46.86], [-2.41, 7.15, 46.59], [0.33, 15.99, 45.97], [0.29, 14.24, 46.37], [-4.39, 10.42, 46.17], [0.2, 3.8, 46.25], [-0.38, 1.61, 46.16], [2.4, 3.64, 45.74], [-0.82, 10.57, 45.5], [1.66, 13.14, 45.85], [2.2, 11.49, 46.05], [-1.38, 12.14, 45.69], [-0.64, 6.53, 45.64], [-4.24, 7.68, 45.5], [-1.75, 9.11, 45.67], [-3.13, 5.31, 45.79], [3.6, 5.49, 45.03], [4.03, 9.46, 44.99], [2.41, 10.23, 44.84], [-0.44, 4.86, 44.93], [-4.06, 9.42, 44.7], [-0.92, 13.76, 44.81], [0.93, 13.33, 44.22], [0.57, 10.08, 44.57], [0.38, 0.86, 44.12], [1.18, 4.8, 44.07], [-1.19, 3.46, 43.96], [-3.53, 11.14, 43.89], [1.72, 7.7, 43.82], [-0.5, 15.77, 44.28], [-0.47, 8.09, 43.93], [-3.66, 6.12, 43.65], [5.18, 8.63, 43.92], [2.43, 6.07, 43.84], [-3.32, 8.44, 43.3], [-1.45, 6.12, 43.26], [-1.28, 13.08, 43.06], [2.66, 10.64, 43.1], [0.74, 2.87, 42.73], [0.71, 11.79, 42.57], [-2.36, 11.71, 42.66], [3.9, 11.85, 42.7], [-1.17, 10.46, 42.29], [2.76, 13.13, 42.26], [3.0, 6.15, 42.13], [4.75, 8.47, 42.21], [-0.88, 15.06, 41.78], [2.3, 8.37, 41.73], [-0.79, 6.23, 41.63], [-3.96, 8.41, 41.67], [-4.59, 6.7, 41.65], [-0.19, 7.92, 41.63], [-1.17, 2.44, 41.48], [-3.59, 12.21, 41.48], [0.43, 4.98, 41.31], [-5.19, 9.67, 41.31], [1.04, 10.2, 40.83], [0.44, 13.28, 40.83], [2.31, 13.95, 40.65], [5.43, 9.53, 40.66], [-0.82, 9.53, 40.66], [2.31, 5.11, 40.66], [-2.68, 8.86, 40.48], [-2.08, 5.78, 40.48], [-2.07, 14.08, 40.0], [3.56, 9.39, 40.0], [-0.46, 16.63, 39.83], [1.95, 6.85, 39.83], [2.89, 12.35, 39.7], [-1.4, 11.13, 39.7], [-0.81, 4.0, 39.63], [-3.96, 10.65, 39.63], [-0.83, 12.84, 39.65], [2.31, 10.64, 39.65], [1.68, 4.05, 39.18], [-0.19, 1.75, 39.18], [-0.43, 8.63, 38.99], [1.91, 14.84, 38.99], [3.87, 7.32, 38.58], [-2.38, 7.32, 38.59], [0.73, 7.32, 38.59], [0.75, 16.16, 38.59], [-0.43, 6.01, 38.18], [-4.33, 8.63, 38.18], [1.69, 10.59, 38.0], [-0.2, 12.89, 38.0], [-0.81, 10.64, 37.55], [2.3, 12.83, 37.55], [-0.83, 1.8, 37.53], [2.32, 4.0, 37.53], [-3.35, 11.13, 37.49], [-1.41, 3.51, 37.49], [-0.45, 15.69, 37.35], [1.94, 7.79, 37.35], [4.18, 9.38, 37.18], [3.55, 5.26, 37.18], [-2.68, 5.79, 36.7], [-2.08, 8.85, 36.7], [-3.94, 9.53, 36.52], [-0.82, 13.95, 36.52], [2.3, 9.53, 36.52], [-0.82, 5.11, 36.52], [1.04, 4.43, 36.35], [0.44, 1.37, 36.35], [0.43, 9.68, 35.87], [1.06, 13.8, 35.87], [-1.19, 12.21, 35.7], [2.67, 11.27, 35.7], [-4.53, 7.93, 35.56], [-0.23, 6.71, 35.56], [5.42, 8.41, 35.5], [2.31, 6.23, 35.5], [-0.81, 8.42, 35.52], [-3.95, 6.22, 35.52], [2.92, 8.47, 35.05], [-1.44, 15.01, 35.05], [-1.21, 4.21, 34.86], [-3.55, 10.43, 34.86], [0.74, 11.74, 34.46], [0.74, 2.9, 34.46], [3.87, 11.74, 34.46], [-2.39, 11.74, 34.46], [5.04, 10.42, 34.05], [2.69, 4.22, 34.05], [-3.31, 6.17, 33.87], [-1.44, 8.47, 33.87], [-0.83, 6.23, 33.42], [-3.93, 8.41, 33.42], [-0.81, 15.06, 33.4], [2.3, 8.42, 33.4], [1.72, 6.71, 33.35], [-0.24, 16.76, 33.35], [-1.17, 11.27, 33.22], [2.66, 12.21, 33.22], [0.43, 13.81, 33.05], [1.06, 9.67, 33.05], [-5.2, 10.2, 32.57], [0.44, 4.44, 32.57], [2.31, 5.11, 32.39], [-0.82, 9.53, 32.39], [5.43, 9.53, 32.39], [2.31, 13.95, 32.39], [3.57, 8.86, 32.21], [-2.08, 14.62, 32.21], [-2.06, 5.21, 31.73], [-2.69, 9.42, 31.79], [-0.46, 7.8, 31.59], [-4.28, 6.85, 31.61], [-3.33, 12.35, 31.38], [-1.42, 2.26, 31.36], [-0.87, 12.77, 31.42], [2.32, 10.66, 31.32], [-0.8, 3.97, 31.33], [-3.92, 10.65, 31.41], [1.59, 12.84, 30.99], [-0.19, 10.58, 30.89], [5.83, 8.64, 30.75], [1.98, 6.14, 30.77], [-2.37, 7.24, 30.32], [3.9, 7.35, 30.45], [0.78, 16.21, 30.39], [0.77, 7.36, 30.39], [-0.4, 14.88, 30.08], [1.94, 8.69, 29.86], [-4.56, 10.48, 29.77], [-0.12, 4.01, 29.71], [-0.52, 1.75, 29.21], [2.48, 3.65, 28.99], [-0.88, 10.57, 29.24], [2.1, 12.98, 29.35], [2.87, 11.4, 28.99], [-1.39, 12.35, 29.19], [-0.33, 6.73, 29.14], [-4.29, 7.76, 29.14], [-1.95, 9.17, 29.07], [-2.98, 5.38, 29.02], [3.67, 5.79, 28.44], [4.17, 8.79, 28.32], [2.32, 9.33, 28.1], [-0.56, 4.97, 28.11], [-3.86, 9.39, 28.19], [-0.76, 14.11, 28.5], [0.8, 13.19, 28.16], [0.33, 10.16, 27.98], [-5.72, 9.37, 27.62], [1.21, 4.96, 27.57], [-1.06, 3.26, 27.5], [-3.33, 11.02, 27.56], [1.66, 7.85, 27.26], [-0.21, 15.39, 27.33], [-0.89, 8.06, 27.33], [-3.91, 6.32, 27.26], [5.53, 8.22, 27.27], [2.16, 6.34, 27.78], [-3.07, 8.28, 26.88], [-1.45, 6.02, 26.9], [2.64, 10.43, 26.66], [0.84, 11.65, 26.48], [3.53, 11.86, 27.25], [2.57, 12.98, 26.25]], "largest_force_eV_per_A": 0.044}, "notes_on_the_results": {"warnings": ["In the slab of Y₃Al₅O₁₂, the elements' potentials have shifted from the bulk's by amounts that differ by 0.39 eV, and their mean places its edges.", "Y₃Al₅O₁₂'s bare levels, and so the dipole, are those of its partly filled plane, and may be far from a real surface's. So may the line-up, where the crystals hardly bond.", "The joined cell has rearranged, moving an atom of Cs in Cs₂GeF₆ by 1.3 Å, and another search could end elsewhere.", "Alone, the slab of Y₃Al₅O₁₂ has rearranged, moving an atom of O by 3.1 Å. Its bare levels are that slab's, and the work is measured against it.", "The joined cell is the search's own, and wasn't started again from the lower bare film, so it may not be the lowest. A lower one would have a higher work, and could have another line-up and dipole.", "The comparison with measurements had each search's own bare slabs and joined cell, so it doesn't test a work that is found this way."], "why_null": "Values of interface_dipole_eV that aren't known to be sound are left out."}, "run_times": ["structure search with the learned potential PET-MAD and D3 (308 atoms): 973 s on 16 vCPUs (Intel Xeon).", "r²SCAN+rVV10 potentials and edges of a bulk crystal in our DFT code, 2 runs (9 to 80 atoms): 5 to 13 s each on 16 vCPUs (AMD EPYC).", "HSE06 band edges of a bulk crystal in our DFT code (9 atoms): 7 s on 16 vCPUs (AMD EPYC).", "HSE06 band edges of a bulk crystal in our DFT code (80 atoms): 28 s on 60 vCPUs (AMD EPYC).", "r²SCAN+rVV10 relaxation of a slab in our DFT code, 3 runs (108 to 308 atoms): 123 to 1,292 s each on 16 vCPUs (Intel Xeon).", "r²SCAN+rVV10 single point of a slab in our DFT code, 3 runs (108 to 308 atoms): 48 to 379 s each on 16 vCPUs (Intel Xeon).", "r²SCAN+rVV10 relaxation of the film that starts from the table's slab in our DFT code (200 atoms): 387 s on 16 vCPUs (Intel Xeon).", "r²SCAN+rVV10 single point of the film that starts from the table's slab in our DFT code (200 atoms): 125 s on 16 vCPUs (Intel Xeon).", "HSE06 band edges of Cs₂GeF₆, at listed points and over the zone, in our DFT code (9 atoms): 10 s on 16 vCPUs (Intel Xeon).", "HSE06 band edges of Y₃Al₅O₁₂, at listed points and over the zone, in our DFT code (80 atoms): 61 s on 16 vCPUs (AMD EPYC)."]}